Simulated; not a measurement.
{"material": "P-62m SrAs(10-10) on P2₁/m Y₂S₃(10-1)", "family": "junctions of semiconductors and insulators", "design": {"substrate": "Y2S3", "film": "SrAs", "fit": 1}, "method": "One abrupt interface between two stoichiometric slabs in vacuum, at 0 K, with the film strained to the substrate. Indices are on the axes of each space group's standard setting. Each crystal was relaxed beforehand in r²SCAN+rVV10 in VASP. The learned potential PET-MAD ranked its faces and endings, and with D3 chose the arrangement, and but for magnetic metals and some other magnets set the film's thinning and inner displacements and each slab's far face, which DFT holds as they are. r²SCAN+rVV10 in our DFT code (PAW, 480 eV, dipole correction) relaxed up to 6 Å on each side of the interface, and the same atoms of each slab alone, for up to three pairs of endings. The values are those of the pair with the highest work of separation less the cost of its two cuts, which is the potential's less what the bare slabs gain in DFT. Band edges are those of the unstrained bulk crystals in HSE06, plus any spin–orbit shift from r²SCAN in VASP, lined up by the atoms' potentials in each slab's middle, and followed to the interface along any field there.", "check_against_measurements": {"summary": "The valence offsets were compared with published measurements on 103 pairs, whatever face was measured, and the conduction offsets on 40, many of them derived from measured gaps. They were 0.91 and 0.93 eV off (root mean square). Half of the valence offsets were within 0.38 eV, but 19 missed by over 1 eV, and the worst by 3.9 eV. Sorted afterwards, those with a face that is said to be made neutral by a partly filled plane, or with a warning of a field, did no better than predicting no change, and those with a gap of over 6 eV were about 1.2 eV off. The work and the dipole are unchecked. About a fifth of the library was added after this comparison: most of its magnets, ordered alloys and semimetals, every crystal of over 24 atoms, and those with Pr, Nd or a noble gas.", "properties": {"valence offset": {"bar": "missed, with a mean error in a change of 0.92 eV, against a bar of 0.35 and 1.76 for predicting no change", "least_change_taken_as_resolved": "0.95 eV"}, "conduction offset": {"bar": "missed, with a mean error in a change of 0.70 eV, against a bar of 0.35 and 1.42 for predicting no change", "least_change_taken_as_resolved": "0.95 eV"}}}, "warnings": ["Only those faces of Y₂S₃ that have small cells were tried, so it may have one of lower energy.", "Nothing tests how far the two crystals would react in time, or whether this interface could be grown. Other faces, endings or oxygen contents can give very different values."], "caution": "Some of these results are doubtful; see the notes after them.", "substrate": {"formula": "Y2S3", "space_group": "P2_1/m", "lattice_lengths_A": [10.176, 4.015, 17.565], "face": "(10-1)", "cells_in_the_ending": 1, "outer_planes_before_relaxing": "YS, S at 0.5 Å, Y at 1.6 Å, YS₂ at 2.2 Å", "on_the_relaxed_bare_face": "each element's outermost atom lies at a depth of 0.0 Å for S and 0.3 Å for Y", "hse06_gap_eV": 2.34, "r2scan_rvv10_gap_without_spin_orbit_coupling_eV": 1.82, "spin_orbit_coupling_included": true, "bare_ionisation_energy_eV": 5.63, "bare_electron_affinity_eV": 3.29}, "film": {"formula": "SrAs", "space_group": "P-62m", "lattice_lengths_A": [8.263, 8.263, 6.242], "face": "(10-10)", "cells_in_the_ending": 1, "outer_planes_before_relaxing": "SrAs₂, Sr at 0.3 Å, Sr₂As₂ at 2.5 Å", "on_the_relaxed_bare_face": "each element's outermost atom lies at a depth of 0.0 Å for Sr and 0.0 Å for As", "note": "The lattice lengths are the unstrained crystal's, and the bare levels the strained film's.", "hse06_gap_eV": 0.57, "r2scan_rvv10_gap_without_spin_orbit_coupling_eV": 0.3, "spin_orbit_coupling_included": true, "bare_ionisation_energy_eV": 3.36, "bare_electron_affinity_eV": 2.78}, "fit": "3 cells of SrAs(10-10) on 2 of Y₂S₃(10-1), with [1-210] along [010], in 152.0 Å² and 264 atoms; the film is strained by +1.1% and −2.8% in the plane and +1.0% along its normal", "values": {"valence_offset_eV": 1.71, "conduction_offset_eV": -0.06, "work_of_separation_J_per_m2": 0.88, "shortest_distance_across_A": 2.68, "interface_dipole_eV": -0.57, "alignment": "between types I and II, as the two conduction edges are nearly level"}, "standard_errors": {}, "definitions": {"valence_offset_eV": "The film's valence edge less the substrate's.", "conduction_offset_eV": "The film's conduction edge less the substrate's.", "work_of_separation_J_per_m2": "The energy to part the interface into two relaxed slabs, with the film still strained.", "shortest_distance_across_A": "The shortest distance between an atom of the substrate and one of the film.", "interface_dipole_eV": "How far joining raises the film's levels against the substrate's, from where a common vacuum level puts them."}, "search": ["the learned potential PET-MAD, with D3's dispersion, relaxed 32 placings of 2 pairs of endings, and has a work of separation of 0.99 J/m² for this one", "Y₂S₃ ends, before relaxing and in one cell of its face, in YS, S at 0.5 Å, Y at 1.6 Å, YS₂ at 2.2 Å", "SrAs ends, before relaxing and in one cell of its face, in SrAs₂, Sr at 0.3 Å, Sr₂As₂ at 2.5 Å"], "other_endings": ["in the same DFT with Y₂S₃ ending in S, Y at 0.7 Å, YS at 1.6 Å, S at 2.3 Å (the cut goes through a plane of S₂, and leaves it partly filled, with S), which ranks 0.23 J/m² behind: valence offset +1.35 eV, conduction offset −0.42 eV, dipole −0.98 eV and work of separation 0.53 J/m², with a bare ionisation energy of 5.69 eV for Y₂S₃ and As–S nearest across (its joined cell's furthest atom, of Y, moved 0.96 Å; less sure, for next to no gap in the joined cell)"], "bonding": "shortest distance across 2.68 Å (As–Y, the film's atom first); contacts within 1.17 times their covalent radii and 0.7 Å of both atoms' shortest: As–Y 2.6 per nm² at 2.68–3.01 Å, Sr–S 5.9 per nm² at 2.88–3.40 Å", "structure": {"cell_A": [[8.029, 0.0, 0.0], [0.0, 18.925, 0.0], [0.0, 0.0, 61.44]], "symbols": "S Y S Y S S Y S Y S S S Y Y S S Y Y S S S Y S Y S S Y S Y S S Y S Y S S Y S Y S S S Y Y S S Y Y S S S Y S Y S S Y S Y S S Y S Y S S Y S Y S S S Y Y S S Y Y S S S Y S Y S S Y S Y S S Y S Y S S Y S Y S S S Y Y S S Y Y S S S Y S Y S S Y S Y S Sr As As Sr Sr Sr As As Sr As As Sr Sr As As Sr Sr Sr As As Sr As As Sr Sr As As Sr Sr Sr As As Sr As As Sr Sr As As Sr Sr Sr As As Sr As As Sr Sr As As Sr Sr Sr As As Sr As As Sr Sr As As Sr Sr Sr As As Sr As As Sr Sr As As Sr Sr Sr As As Sr As As Sr Sr As As Sr Sr Sr As As Sr As As Sr Sr As As Sr Sr Sr As As Sr As As Sr Sr As As Sr Sr Sr As As Sr As As Sr Sr As As Sr Sr Sr As As Sr As As Sr Sr As As Sr Sr Sr As As Sr As As Sr", "substrate_atoms": 120, "positions_from_the_learned_potential_A": [[1.0, 8.21, 6.9], [1.0, 5.6, 7.2], [1.01, 2.93, 7.04], [3.01, 9.57, 8.25], [3.01, 5.48, 8.73], [1.0, 11.36, 8.58], [3.01, 2.66, 8.86], [1.01, 16.11, 9.74], [1.0, 13.51, 10.28], [1.0, 3.48, 10.6], [3.01, 8.26, 10.62], [3.01, 0.63, 10.8], [3.01, 5.32, 11.46], [3.01, 16.86, 11.39], [3.01, 14.17, 11.82], [1.0, 11.51, 12.18], [1.0, 8.86, 12.3], [1.01, 1.39, 12.54], [1.0, 6.22, 12.94], [1.0, 17.56, 13.3], [3.01, 3.36, 13.35], [3.01, 12.32, 13.77], [3.01, 9.43, 14.19], [1.0, 4.34, 15.05], [3.01, 14.82, 15.09], [1.0, 1.39, 15.35], [1.0, 16.45, 15.8], [1.0, 12.08, 15.88], [1.0, 9.36, 16.17], [1.0, 6.74, 16.37], [3.01, 4.09, 16.88], [3.01, 1.47, 17.08], [3.01, 17.67, 17.38], [3.01, 13.31, 17.45], [3.01, 9.44, 17.91], [1.0, 14.94, 18.16], [3.01, 6.49, 18.2], [1.0, 1.4, 19.06], [1.0, 17.44, 19.48], [1.0, 7.47, 19.91], [3.01, 12.19, 19.95], [3.03, 4.51, 20.26], [3.02, 9.43, 20.61], [3.0, 1.95, 21.02], [3.01, 18.19, 21.18], [0.84, 15.5, 21.43], [0.93, 12.82, 21.79], [1.05, 5.44, 21.76], [0.96, 10.17, 22.35], [0.88, 2.5, 22.69], [3.08, 7.43, 22.51], [3.14, 15.9, 22.63], [2.99, 13.37, 23.49], [1.18, 8.25, 24.23], [4.68, 16.53, 24.71], [1.5, 5.48, 24.42], [2.73, 17.98, 25.76], [3.14, 8.83, 25.94], [2.94, 3.65, 25.68], [4.21, 1.19, 25.25], [5.02, 8.21, 6.9], [5.02, 5.6, 7.2], [5.02, 2.93, 7.04], [7.02, 9.57, 8.25], [7.03, 5.48, 8.73], [5.01, 11.36, 8.58], [7.03, 2.66, 8.86], [5.02, 16.11, 9.74], [5.01, 13.51, 10.28], [5.02, 3.48, 10.6], [7.03, 8.26, 10.62], [7.03, 0.63, 10.8], [7.03, 5.32, 11.46], [7.03, 16.86, 11.39], [7.02, 14.17, 11.82], [5.02, 11.51, 12.18], [5.02, 8.86, 12.3], [5.02, 1.39, 12.54], [5.02, 6.22, 12.94], [5.02, 17.56, 13.3], [7.03, 3.36, 13.35], [7.03, 12.32, 13.77], [7.03, 9.43, 14.19], [5.02, 4.34, 15.05], [7.03, 14.82, 15.09], [5.02, 1.39, 15.35], [5.02, 16.45, 15.8], [5.02, 12.08, 15.88], [5.02, 9.36, 16.17], [5.02, 6.74, 16.37], [7.03, 4.09, 16.88], [7.03, 1.47, 17.08], [7.03, 17.67, 17.38], [7.03, 13.31, 17.45], [7.03, 9.44, 17.91], [5.02, 14.94, 18.16], [7.03, 6.49, 18.2], [5.02, 1.4, 19.06], [5.02, 17.44, 19.48], [5.02, 7.47, 19.91], [7.03, 12.19, 19.95], [7.03, 4.66, 20.24], [7.04, 9.38, 20.59], [7.05, 2.08, 20.73], [6.93, 18.38, 21.45], [5.21, 15.4, 21.24], [5.05, 12.77, 21.75], [5.0, 5.44, 21.84], [5.1, 10.17, 22.33], [5.15, 2.72, 22.51], [7.07, 7.08, 22.84], [6.93, 16.11, 23.17], [6.92, 13.45, 23.7], [5.02, 8.26, 24.19], [0.09, 17.88, 25.05], [4.69, 5.5, 24.73], [6.77, 1.21, 24.13], [7.12, 8.13, 26.11], [7.17, 5.46, 25.29], [7.34, 2.89, 26.15], [1.0, 7.44, 54.54], [6.77, 9.34, 54.45], [6.77, 5.54, 54.46], [4.11, 4.29, 54.26], [0.22, 4.29, 52.06], [5.62, 7.44, 52.12], [2.72, 8.7, 52.19], [2.72, 6.19, 52.19], [3.92, 4.28, 49.89], [6.75, 9.31, 49.71], [6.71, 5.57, 49.71], [1.29, 7.44, 49.55], [5.31, 7.44, 47.47], [2.74, 9.31, 47.31], [2.7, 5.57, 47.31], [7.94, 4.28, 47.13], [4.21, 4.3, 44.9], [1.58, 7.45, 44.9], [6.7, 8.69, 44.89], [6.72, 6.19, 44.9], [7.94, 4.28, 42.66], [2.74, 9.31, 42.49], [2.7, 5.57, 42.48], [5.31, 7.44, 42.33], [1.3, 7.44, 40.24], [6.75, 9.31, 40.08], [6.71, 5.57, 40.08], [3.92, 4.28, 39.9], [0.2, 4.3, 37.67], [5.6, 7.45, 37.67], [2.69, 8.69, 37.67], [2.71, 6.19, 37.67], [3.92, 4.28, 35.43], [6.75, 9.31, 35.26], [6.71, 5.57, 35.25], [1.29, 7.44, 35.1], [5.31, 7.44, 33.02], [2.74, 9.31, 32.85], [2.7, 5.57, 32.86], [7.94, 4.28, 32.68], [4.27, 4.31, 30.56], [1.54, 7.46, 30.43], [6.69, 8.75, 30.38], [6.69, 6.24, 30.37], [0.05, 4.11, 28.64], [2.55, 9.58, 28.14], [2.67, 5.4, 28.05], [4.96, 7.48, 28.01], [1.0, 13.75, 54.54], [6.77, 15.65, 54.45], [6.77, 11.85, 54.46], [4.11, 10.6, 54.26], [0.22, 10.6, 52.06], [5.62, 13.75, 52.12], [2.72, 15.01, 52.19], [2.72, 12.49, 52.19], [3.92, 10.59, 49.89], [6.75, 15.62, 49.71], [6.71, 11.88, 49.71], [1.29, 13.74, 49.55], [5.31, 13.75, 47.47], [2.74, 15.62, 47.31], [2.7, 11.88, 47.31], [7.94, 10.59, 47.13], [4.21, 10.61, 44.9], [1.58, 13.75, 44.9], [6.7, 15.0, 44.89], [6.72, 12.5, 44.9], [7.94, 10.59, 42.66], [2.74, 15.62, 42.49], [2.7, 11.88, 42.48], [5.31, 13.74, 42.33], [1.3, 13.75, 40.24], [6.75, 15.62, 40.08], [6.71, 11.88, 40.08], [3.92, 10.59, 39.9], [0.2, 10.61, 37.67], [5.6, 13.75, 37.67], [2.69, 15.0, 37.67], [2.71, 12.5, 37.67], [3.92, 10.59, 35.43], [6.75, 15.62, 35.26], [6.71, 11.88, 35.25], [1.29, 13.74, 35.1], [5.31, 13.75, 33.02], [2.74, 15.62, 32.85], [2.7, 11.88, 32.86], [7.94, 10.59, 32.68], [4.27, 10.77, 30.47], [1.57, 13.78, 30.39], [6.75, 15.0, 30.39], [6.77, 12.5, 30.42], [7.78, 10.7, 28.06], [2.62, 15.81, 27.88], [2.63, 11.98, 28.05], [4.21, 13.88, 26.05], [1.0, 1.13, 54.54], [6.77, 3.03, 54.45], [6.77, 18.16, 54.46], [4.11, 16.91, 54.26], [0.22, 16.91, 52.06], [5.62, 1.13, 52.12], [2.72, 2.39, 52.19], [2.72, 18.8, 52.19], [3.92, 16.9, 49.89], [6.75, 3.0, 49.71], [6.71, 18.19, 49.71], [1.29, 1.13, 49.55], [5.31, 1.13, 47.47], [2.74, 3.0, 47.31], [2.7, 18.19, 47.31], [7.94, 16.9, 47.13], [4.21, 16.92, 44.9], [1.58, 1.14, 44.9], [6.7, 2.38, 44.89], [6.72, 18.81, 44.9], [7.94, 16.9, 42.66], [2.74, 3.0, 42.49], [2.7, 18.19, 42.48], [5.31, 1.13, 42.33], [1.3, 1.13, 40.24], [6.75, 3.0, 40.08], [6.71, 18.19, 40.08], [3.92, 16.9, 39.9], [0.2, 16.92, 37.67], [5.6, 1.14, 37.67], [2.69, 2.38, 37.67], [2.71, 18.81, 37.67], [3.92, 16.9, 35.43], [6.75, 3.0, 35.26], [6.71, 18.19, 35.25], [1.29, 1.13, 35.1], [5.31, 1.13, 33.02], [2.74, 3.0, 32.85], [2.7, 18.19, 32.86], [7.94, 16.9, 32.68], [4.26, 16.78, 30.46], [1.54, 1.08, 30.64], [6.68, 2.31, 30.56], [6.7, 18.74, 30.39], [7.85, 16.87, 28.1], [2.77, 2.9, 28.36], [2.64, 18.28, 28.42], [5.27, 1.24, 27.97]], "relaxed_positions_A": [[1.0, 8.21, 6.9], [1.0, 5.6, 7.2], [1.01, 2.93, 7.04], [3.01, 9.57, 8.25], [3.01, 5.48, 8.73], [1.0, 11.36, 8.58], [3.01, 2.66, 8.86], [1.01, 16.11, 9.74], [1.0, 13.51, 10.28], [1.0, 3.48, 10.6], [3.01, 8.26, 10.62], [3.01, 0.63, 10.8], [3.01, 5.32, 11.46], [3.01, 16.86, 11.39], [3.01, 14.17, 11.82], [1.0, 11.51, 12.18], [1.0, 8.86, 12.3], [1.01, 1.39, 12.54], [1.0, 6.22, 12.94], [1.0, 17.56, 13.3], [3.01, 3.36, 13.35], [3.01, 12.32, 13.77], [3.01, 9.43, 14.19], [1.0, 4.34, 15.05], [3.01, 14.82, 15.09], [1.0, 1.39, 15.35], [1.0, 16.45, 15.8], [1.0, 12.08, 15.88], [1.0, 9.36, 16.17], [1.0, 6.74, 16.37], [3.01, 4.09, 16.88], [3.01, 1.47, 17.08], [3.01, 17.67, 17.38], [3.01, 13.31, 17.45], [3.01, 9.44, 17.91], [1.0, 14.94, 18.16], [3.01, 6.49, 18.2], [1.0, 1.4, 19.06], [1.0, 17.44, 19.48], [1.0, 7.47, 19.91], [3.01, 12.19, 19.95], [3.04, 4.51, 20.25], [3.02, 9.42, 20.64], [2.98, 1.95, 21.04], [3.01, 18.19, 21.18], [0.83, 15.5, 21.43], [0.92, 12.83, 21.81], [1.07, 5.45, 21.79], [0.97, 10.18, 22.35], [0.85, 2.49, 22.72], [3.09, 7.39, 22.5], [3.1, 15.94, 22.7], [2.98, 13.39, 23.49], [1.29, 8.3, 24.29], [4.64, 16.53, 24.76], [1.5, 5.45, 24.47], [2.72, 18.03, 25.87], [3.22, 9.08, 25.76], [3.08, 3.81, 25.85], [4.22, 1.26, 25.4], [5.02, 8.21, 6.9], [5.02, 5.6, 7.2], [5.02, 2.93, 7.04], [7.02, 9.57, 8.25], [7.03, 5.48, 8.73], [5.01, 11.36, 8.58], [7.03, 2.66, 8.86], [5.02, 16.11, 9.74], [5.01, 13.51, 10.28], [5.02, 3.48, 10.6], [7.03, 8.26, 10.62], [7.03, 0.63, 10.8], [7.03, 5.32, 11.46], [7.03, 16.86, 11.39], [7.02, 14.17, 11.82], [5.02, 11.51, 12.18], [5.02, 8.86, 12.3], [5.02, 1.39, 12.54], [5.02, 6.22, 12.94], [5.02, 17.56, 13.3], [7.03, 3.36, 13.35], [7.03, 12.32, 13.77], [7.03, 9.43, 14.19], [5.02, 4.34, 15.05], [7.03, 14.82, 15.09], [5.02, 1.39, 15.35], [5.02, 16.45, 15.8], [5.02, 12.08, 15.88], [5.02, 9.36, 16.17], [5.02, 6.74, 16.37], [7.03, 4.09, 16.88], [7.03, 1.47, 17.08], [7.03, 17.67, 17.38], [7.03, 13.31, 17.45], [7.03, 9.44, 17.91], [5.02, 14.94, 18.16], [7.03, 6.49, 18.2], [5.02, 1.4, 19.06], [5.02, 17.44, 19.48], [5.02, 7.47, 19.91], [7.03, 12.19, 19.95], [7.06, 4.63, 20.22], [7.05, 9.36, 20.63], [7.04, 2.04, 20.78], [6.97, 18.29, 21.3], [5.15, 15.42, 21.26], [5.04, 12.79, 21.76], [5.04, 5.44, 21.84], [5.1, 10.18, 22.29], [5.14, 2.69, 22.53], [7.12, 7.09, 22.81], [6.91, 16.15, 23.17], [6.93, 13.48, 23.66], [5.05, 8.3, 24.2], [0.09, 17.95, 25.03], [4.78, 5.51, 24.67], [6.77, 1.38, 24.33], [7.13, 8.23, 26.15], [7.2, 5.61, 25.45], [7.2, 3.05, 26.34], [0.99, 7.54, 54.74], [6.75, 9.44, 54.66], [6.75, 5.64, 54.67], [4.09, 4.38, 54.47], [0.2, 4.39, 52.27], [5.61, 7.54, 52.33], [2.7, 8.79, 52.4], [2.7, 6.28, 52.4], [3.91, 4.38, 50.09], [6.74, 9.41, 49.92], [6.7, 5.67, 49.92], [1.28, 7.53, 49.76], [5.29, 7.53, 47.68], [2.72, 9.41, 47.51], [2.68, 5.67, 47.52], [7.92, 4.37, 47.34], [4.2, 4.39, 45.1], [1.57, 7.54, 45.1], [6.69, 8.78, 45.1], [6.71, 6.29, 45.1], [7.92, 4.38, 42.87], [2.72, 9.41, 42.69], [2.68, 5.67, 42.69], [5.29, 7.53, 42.53], [1.28, 7.53, 40.45], [6.74, 9.41, 40.29], [6.7, 5.67, 40.29], [3.91, 4.37, 40.11], [0.18, 4.39, 37.88], [5.58, 7.54, 37.88], [2.67, 8.78, 37.88], [2.69, 6.29, 37.88], [3.91, 4.38, 35.64], [6.74, 9.41, 35.47], [6.7, 5.67, 35.46], [1.28, 7.53, 35.31], [5.29, 7.53, 33.22], [2.72, 9.41, 33.06], [2.68, 5.67, 33.06], [7.92, 4.37, 32.88], [4.23, 4.41, 30.71], [1.49, 7.61, 30.65], [6.62, 8.81, 30.57], [6.62, 6.34, 30.51], [0.03, 4.22, 28.83], [2.46, 9.63, 28.74], [2.65, 5.5, 28.14], [4.82, 7.77, 28.09], [0.99, 13.85, 54.74], [6.75, 15.74, 54.66], [6.75, 11.95, 54.67], [4.09, 10.69, 54.47], [0.2, 10.69, 52.27], [5.61, 13.85, 52.33], [2.7, 15.1, 52.4], [2.7, 12.59, 52.4], [3.91, 10.68, 50.09], [6.74, 15.72, 49.92], [6.7, 11.98, 49.92], [1.28, 13.84, 49.76], [5.29, 13.84, 47.68], [2.72, 15.71, 47.51], [2.68, 11.98, 47.52], [7.92, 10.68, 47.34], [4.2, 10.7, 45.1], [1.57, 13.85, 45.1], [6.69, 15.09, 45.1], [6.71, 12.6, 45.1], [7.92, 10.68, 42.87], [2.72, 15.72, 42.69], [2.68, 11.98, 42.69], [5.29, 13.84, 42.53], [1.28, 13.84, 40.45], [6.74, 15.71, 40.29], [6.7, 11.98, 40.29], [3.91, 10.68, 40.11], [0.18, 10.7, 37.88], [5.58, 13.85, 37.88], [2.67, 15.09, 37.88], [2.69, 12.6, 37.88], [3.91, 10.68, 35.64], [6.74, 15.72, 35.47], [6.7, 11.98, 35.46], [1.28, 13.84, 35.31], [5.29, 13.84, 33.22], [2.72, 15.71, 33.06], [2.68, 11.98, 33.06], [7.92, 10.68, 32.88], [4.29, 10.88, 30.72], [1.59, 13.85, 30.55], [6.76, 15.11, 30.59], [6.81, 12.62, 30.67], [7.83, 10.75, 28.28], [2.61, 15.92, 28.03], [2.69, 11.99, 28.24], [4.05, 13.85, 26.16], [0.99, 1.23, 54.74], [6.75, 3.13, 54.66], [6.75, 18.26, 54.67], [4.09, 17.0, 54.47], [0.2, 17.0, 52.27], [5.61, 1.23, 52.33], [2.7, 2.49, 52.4], [2.7, 18.9, 52.4], [3.91, 16.99, 50.09], [6.74, 3.1, 49.92], [6.7, 18.29, 49.92], [1.28, 1.22, 49.76], [5.29, 1.22, 47.68], [2.72, 3.1, 47.51], [2.68, 18.28, 47.52], [7.92, 16.99, 47.34], [4.2, 17.01, 45.1], [1.57, 1.23, 45.1], [6.69, 2.48, 45.1], [6.71, 18.91, 45.1], [7.92, 16.99, 42.87], [2.72, 3.1, 42.69], [2.68, 18.29, 42.69], [5.29, 1.22, 42.53], [1.28, 1.22, 40.45], [6.74, 3.1, 40.29], [6.7, 18.28, 40.29], [3.91, 16.99, 40.11], [0.18, 17.01, 37.88], [5.58, 1.23, 37.88], [2.67, 2.48, 37.88], [2.69, 18.91, 37.88], [3.91, 16.99, 35.64], [6.74, 3.1, 35.47], [6.7, 18.29, 35.46], [1.28, 1.22, 35.31], [5.29, 1.22, 33.22], [2.72, 3.1, 33.06], [2.68, 18.28, 33.06], [7.92, 16.99, 32.88], [4.22, 16.87, 30.62], [1.52, 1.16, 30.82], [6.67, 2.4, 30.76], [6.67, 18.84, 30.57], [7.82, 16.93, 28.26], [2.73, 2.99, 28.5], [2.58, 18.39, 28.52], [5.24, 1.32, 28.16]], "largest_force_eV_per_A": 0.018}, "notes_on_the_results": {"warnings": ["The joined cell has next to no gap in r²SCAN, so the offsets depend on how the states there are filled.", "The joined cell has rearranged, moving an atom of Y in Y₂S₃ by 3.1 Å and an atom of Sr in SrAs by 2.3 Å, and another search could end elsewhere.", "The crystals have begun to react or mix, and the values include that. These atoms have lost at least half of their shortest bonds to their own crystal, and are bonded to the other: 1 Sr of SrAs (from As to S)."]}, "run_times": ["structure search with the learned potential PET-MAD and D3 (264 atoms): 489 s on 16 vCPUs (AMD EPYC).", "r²SCAN+rVV10 potentials and edges of a bulk crystal in our DFT code, 2 runs (12 to 30 atoms): 8 to 10 s each on 16 vCPUs (AMD EPYC).", "HSE06 band edges of a bulk crystal in our DFT code (30 atoms): 9 s on 60 vCPUs (AMD EPYC).", "HSE06 band edges of a bulk crystal in our DFT code (12 atoms): 22 s on 16 vCPUs (AMD EPYC).", "r²SCAN+rVV10 relaxation of a slab in our DFT code, 5 runs (120 to 264 atoms): 169 to 4,621 s each on 16 vCPUs (Intel Xeon).", "r²SCAN+rVV10 relaxation of a slab in our DFT code, 2 runs (264 atoms): 2,002 to 3,968 s each on 60 vCPUs (Intel Xeon).", "r²SCAN+rVV10 single point of a slab in our DFT code, 2 runs (264 atoms): 885 to 953 s each on 60 vCPUs (Intel Xeon).", "r²SCAN+rVV10 single point of a slab in our DFT code, 3 runs (120 to 144 atoms): 183 to 228 s each on 16 vCPUs (Intel Xeon).", "r²SCAN+rVV10 relaxation of a slab in our DFT code, with no result as it stopped with an error, 4 runs: 627 to 4,200 s each on 16 vCPUs (Intel Xeon)."]}